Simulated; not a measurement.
{"formula": "Ba4Hf3TiO12", "space_group": "Amm2", "property": "effective masses", "method": {"name": "r²SCAN without spin–orbit coupling or phonons, as the bare bands' conductivity masses, averaged over each edge's carriers at 300 K", "program": "The DFT code and BoltzTraP2 26.3.1", "known_error": "In our tests against HSE06 with spin–orbit coupling, r²SCAN's mean masses were 8% off for the electrons of 12 semiconductors and 13% off for the holes of nine, which were mostly too light."}, "notes": ["A carrier's mass is the harmonic mean over directions.", "The distance to the next band is the least at one k-point, among the states within 0.1 eV of the edge.", "Values are capped at 50 mₑ. A heavier mass is only rough, and the interpolation's noise can make it far too light.", "The calculated cell is nearly 4 copies of a smaller one. That folds the bands, so the next band can be the same one, brought from another wavevector.", "The remaining notes are on the crystal's structure and ground state.", "In a wide-gap oxide of Ti, V, Nb, Ta, Mo or W, the gap in r²SCAN is typically 0 to 15% below the measured edge of absorption, by our tests."], "structure": {"cell": {"a": 16.438, "b": 5.881, "c": 5.898}, "sites": [["Ba", "4c", 0.1272, 0, 0], ["Ba", "4c", 0.3808, 0, 0.0103], ["Hf", "2a", 0, 0, 0.4995], ["Hf", "4c", 0.2543, 0, 0.501], ["Ti", "2b", 0.5, 0, 0.5349], ["O", "4c", 0.1273, 0, 0.4989], ["O", "4c", 0.3822, 0, 0.4903], ["O", "4d", 0, 0.2501, 0.2495], ["O", "4e", 0.5, 0.2382, 0.7372], ["O", "8f", 0.2539, 0.2497, 0.7497]], "relaxed_in": "r²SCAN", "starting_structure": "a guess, made by putting other elements into another crystal's structure, and relaxing or resizing it with learned potentials"}, "values": {"electron_mass_mₑ": 2.3, "electron_masses_by_direction_mₑ": {"along c": 1.0, "along b": 3.0, "along a": "over 50"}, "electron_density_of_states_mass_mₑ": 3.6, "effective_density_of_conduction_states_at_300_K_per_cm3": 1.7e+20, "distance_to_the_next_conduction_band_eV": 0.13, "hole_mass_mₑ": 2.4, "hole_masses_by_direction_mₑ": {"along a": 2.2, "along c": 2.4, "along b": 2.7}, "hole_density_of_states_mass_mₑ": 5.2, "effective_density_of_valence_states_at_300_K_per_cm3": 3e+20, "distance_to_the_next_valence_band_eV": 0.0}, "ground_state": {"method": "r²SCAN", "program": "dft", "energy_above_hull_meV_per_atom": 2, "magnetic_order": "none"}, "notes_on_the_results": {"notes": ["Electrons: 1.04 mₑ along c, 3.01 along b and 640 along a, with a harmonic mean of 2.31. Their density-of-states mass, with all bands and valleys, is 3.57 mₑ. At the edge's own wavevector, the next band lies 0.28 eV higher. Among the states within 0.1 eV of the edge, that vertical distance falls to about 0.13 eV."]}, "run_times": {"this_property": ["r²SCAN single point with band energies, 5 runs (20 atoms, 32 k-points): from 18 s (bands at 48 k-points) to 76 s (bands at 320 k-points) on 16 vCPUs (AMD EPYC), summing to 3.6 min.", "r²SCAN single point with band energies (20 atoms, 32 k-points, bands at 1 k-point): 21 s on 4 vCPUs (AMD EPYC).", "BoltzTraP2, band interpolation and Boltzmann transport (20 atoms, 11 bands, 533 irreducible k-points): 7 s on 4 vCPUs (Intel Xeon).", "Together these used 60 vCPU-minutes."]}}